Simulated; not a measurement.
{"material": "Fd-3m YPt₂(111) on R3m Sb₂TeSe₂(0001)", "family": "metals on semiconductors and insulators", "design": {"substrate": "Sb2TeSe2", "film": "YPt2", "fit": 1}, "method": "One abrupt interface between two stoichiometric slabs in vacuum, at 0 K, with the film strained to the substrate. Indices are on the axes of each space group's standard setting. Each crystal was relaxed beforehand in r²SCAN+rVV10 in VASP. The learned potential PET-MAD ranked its faces and endings, and with D3 chose the arrangement, and but for magnetic metals and some other magnets set the film's thinning and inner displacements and each slab's far face, which DFT holds as they are. r²SCAN+rVV10 in our DFT code (PAW, 480 eV, dipole correction) relaxed up to 6 Å on each side of the interface, and the same atoms of each slab alone, for up to three pairs of endings. The values are those of the pair with the highest work of separation less the cost of its two cuts, which is the potential's less what the bare slabs gain in DFT. Band edges are those of the unstrained bulk crystals in HSE06, plus any spin–orbit shift, lined up by the atoms' potentials in each slab's middle, and followed to the interface along any field there. The spin–orbit shifts of Sb₂TeSe₂ are HSE06's own, on that build. They're how far the whole zone's edges move, against the mean potential, when the coupling is turned on. A bare slab's levels follow its field only until a band edge reaches the Fermi level, but the dipole follows it all the way, as the joined cell's levels do.", "check_against_measurements": {"summary": "The barriers were compared with published measurements on 249 pairs, whatever face was measured and with a pair's two barriers related by its measured gap, and were 0.45 eV off for electrons and 0.53 for holes (root mean square), with the largest misses on wide gaps. Their differences between two substrates under one metal beat predicting none, though for electrons only narrowly without the gaps of over 5 eV, but those between two metals on one substrate didn't: they were 0.44 eV off against 0.38, though 70% of those measured at 0.2 eV or more had the right sign. The works were compared with those of 62 pairs, mostly from liquid drops on ceramics or glass and then raised by 28% (the median by which the solid metals' calculated surface energies exceed their liquids' measured surface tensions), and were 0.76 J/m² too high on average, most of all on nitrides, SiC and diamond, and their differences were worse than predicting none (1.04 against 0.54 J/m²). The dipole is unchecked. Where two metals' barriers were calculated to differ by 0.65 eV or more, the measured difference was typically a third of that, so a ranking of metals is the calculation's, and may not hold in real contacts. The 25 electron barriers that were calculated at 0.6 eV or less, with 1.5 eV or more for holes, were 0.5 eV too low on average. About a fifth of the library was added after this comparison: most of its magnets, ordered alloys and semimetals, every crystal of over 24 atoms, and those with Pr, Nd or a noble gas. Eleven electron barriers with those metals, seven of them Cr's, were then 0.77 eV off, or 0.43 without Cr on BN, which was 2.2 eV too low. Three more were stopped unfinished.", "properties": {"electron barrier": {"bar": "missed, with an error in a change of substrate of 0.63 eV, against a bar of 0.40 and 1.31 for predicting no change", "least_change_taken_as_resolved": "0.65 eV"}, "hole barrier": {"bar": "missed, with an error in a change of substrate of 0.80 eV, against a bar of 0.40 and 1.71 for predicting no change", "least_change_taken_as_resolved": "0.8 eV"}}, "failed": {"a barrier's change between two metals on one substrate": "an error of 0.44 eV, against a bar of 0.40 and 0.38 for predicting no change", "work of separation": "an error in a change of 1.04 J/m², against a bar of 0.45 and 0.54 for predicting no change"}}, "known_limit": "Against measurements of liquid metals on crystals with a gap, this method's works of separation did worse than predicting no change. They are those of ideal, clean faces, and can be many times the measured ones, above all on diamond, SiC and nitrides. Our DFT code often warns that a k-mesh, which is shifted off Γ, lacks the crystal's symmetry. For 107 bulk crystals with that warning, the HSE06 gaps were within 0.1 eV of VASP's. Its effect on the slabs is untested.", "warnings": ["Nothing tests how far the two crystals would react in time, or whether this interface could be grown. Other faces, endings or oxygen contents can give very different values."], "caution": "Some of these results are doubtful; see the notes after them.", "substrate": {"formula": "Sb2TeSe2", "space_group": "R3m", "lattice_lengths_A": [4.113, 4.113, 29.757], "face": "(0001)", "cells_in_the_ending": 1, "outer_planes_before_relaxing": "Te, Sb at 1.8 Å", "on_the_relaxed_bare_face": "each element's outermost atom lies at a depth of 0.0 Å for Te, 1.8 Å for Sb and 3.6 Å for Se", "hse06_gap_eV": 0.33, "r2scan_rvv10_gap_without_spin_orbit_coupling_eV": 0.57, "spin_orbit_coupling_included": true, "bare_ionisation_energy_eV": null, "bare_electron_affinity_eV": null}, "film": {"formula": "YPt2", "space_group": "Fd-3m", "lattice_lengths_A": [7.633, 7.633, 7.633], "face": "(111)", "cells_in_the_ending": 1, "outer_planes_before_relaxing": "Y, Pt at 0.6 Å, Y at 1.1 Å, Pt₃ at 2.8 Å", "on_the_relaxed_bare_face": "each element's outermost atom lies at a depth of 0.0 Å for Y and 0.4 Å for Pt", "note": "The lattice lengths are the unstrained crystal's, and the bare levels the strained film's.", "bare_work_function_eV": 3.77}, "fit": "4 cells of YPt₂(111) on 7 of Sb₂TeSe₂(0001), with [1-10] along [41-50], in 102.6 Å² and 177 atoms; the film is strained by +0.8% and +0.8% in the plane and −0.4% along its normal", "values": {"electron_barrier_eV": -0.0, "hole_barrier_eV": 0.34, "work_of_separation_J_per_m2": 1.96, "shortest_distance_across_A": 2.56, "interface_dipole_eV": -0.84}, "standard_errors": {"electron_barrier_eV": 0.06, "hole_barrier_eV": 0.06, "interface_dipole_eV": 0.06}, "definitions": {"electron_barrier_eV": "The substrate's conduction edge less the Fermi level.", "hole_barrier_eV": "The Fermi level less the substrate's valence edge.", "work_of_separation_J_per_m2": "The energy to part the interface into two relaxed slabs, with the film still strained.", "shortest_distance_across_A": "The shortest distance between an atom of the substrate and one of the film.", "interface_dipole_eV": "How far joining raises the film's levels against the substrate's, from where a common vacuum level puts them.", "standard_errors": "Rough allowances for tied endings, a field in a slab, charge in r²SCAN's bands or a semimetal's gap on the k-mesh. They aren't statistical, and leave out the method's own error."}, "search": ["the learned potential PET-MAD, with D3's dispersion, relaxed 48 placings of 3 pairs of endings, and has a work of separation of 2.01 J/m² for this one", "Sb₂TeSe₂ ends, before relaxing and in one cell of its face, in Te, Sb at 1.8 Å", "YPt₂ ends, before relaxing and in one cell of its face, in Y, Pt at 0.6 Å, Y at 1.1 Å, Pt₃ at 2.8 Å"], "other_endings": null, "bonding": "shortest distance across 2.56 Å (Pt–Te, the film's atom first); contacts within 1.17 times their covalent radii and 0.7 Å of both atoms' shortest: Pt–Te 3.9 per nm² at 2.56–2.63 Å, Y–Te 16.6 per nm² at 3.02–3.22 Å, Y–Sb 1.0 per nm² at 3.23 Å", "structure": {"cell_A": [[-2.057, 10.687, 0.0], [-8.227, -7.125, 0.0], [0.0, 0.0, 56.0]], "symbols": "Se Sb Se Sb Te Se Sb Se Sb Te Se Sb Se Sb Te Se Sb Se Sb Te Se Sb Se Sb Te Se Sb Se Sb Te Se Sb Se Sb Te Se Sb Se Sb Te Se Sb Se Sb Te Se Sb Se Sb Te Se Sb Se Sb Te Se Sb Se Sb Te Se Sb Se Sb Te Se Sb Se Sb Te Se Sb Se Sb Te Se Sb Se Sb Te Se Sb Se Sb Te Se Sb Se Sb Te Se Sb Se Sb Te Se Sb Se Sb Te Se Sb Se Sb Te Pt Pt Pt Y Pt Y Pt Pt Pt Y Pt Y Pt Pt Pt Y Pt Y Pt Pt Pt Y Pt Y Pt Pt Pt Y Pt Y Pt Pt Pt Y Pt Y Pt Pt Pt Y Pt Y Pt Pt Pt Y Pt Y Pt Pt Pt Y Pt Y Pt Pt Pt Y Pt Y Pt Pt Pt Y Pt Y Pt Pt Pt Y Pt Y", "substrate_atoms": 105, "positions_from_the_learned_potential_A": [[-6.17, -1.19, 7.37], [-4.11, -0.0, 8.86], [-4.11, -2.37, 10.69], [-6.17, -1.19, 12.54], [-6.17, -3.56, 14.31], [-4.11, -2.37, 17.3], [-6.17, -1.19, 18.81], [-6.17, -3.56, 20.61], [-4.11, -2.37, 22.46], [-6.17, -1.19, 24.23], [-6.17, -3.56, 27.22], [-4.11, -2.37, 28.73], [-6.24, -1.08, 30.63], [-4.22, 7.33, 32.29], [-4.25, -2.43, 34.07], [-8.22, 2.37, 7.37], [-6.17, 3.56, 8.86], [-6.16, 1.19, 10.69], [-8.23, 2.37, 12.54], [-8.23, 0.0, 14.31], [-6.17, 1.19, 17.3], [-8.23, 2.37, 18.81], [-8.23, 0.0, 20.61], [-6.17, 1.19, 22.46], [-8.23, 2.37, 24.23], [-8.23, 0.0, 27.22], [-6.17, 1.19, 28.73], [-8.27, 2.38, 30.55], [-6.37, 2.13, 33.7], [-7.09, -0.57, 35.85], [-4.11, 2.37, 7.37], [-2.05, 3.56, 8.86], [-2.05, 1.19, 10.69], [-4.11, 2.37, 12.54], [-4.11, 0.0, 14.31], [-2.06, 1.19, 17.3], [-4.11, 2.37, 18.81], [-4.11, 0.0, 20.61], [-2.06, 1.19, 22.46], [-4.11, 2.37, 24.23], [-4.11, 0.0, 27.22], [-2.06, 1.19, 28.73], [-4.12, 2.35, 30.3], [-1.88, 1.82, 33.01], [-2.63, 0.88, 35.79], [-6.17, 5.94, 7.37], [-4.11, 7.12, 8.86], [-4.11, 4.75, 10.69], [-6.17, 5.94, 12.54], [-6.17, 3.56, 14.31], [-4.11, 4.75, 17.3], [-6.17, 5.94, 18.81], [-6.17, 3.56, 20.61], [-4.11, 4.75, 22.46], [-6.17, 5.94, 24.23], [-6.17, 3.56, 27.22], [-4.11, 4.75, 28.73], [-6.03, 5.97, 30.62], [-4.14, 3.59, 32.62], [-4.56, 4.67, 35.64], [-8.22, -4.75, 7.37], [-6.17, -3.56, 8.86], [-8.22, 4.75, 10.69], [-8.23, -4.75, 12.54], [-10.28, 3.56, 14.31], [-8.23, 4.75, 17.3], [-8.23, -4.75, 18.81], [-10.28, 3.56, 20.61], [-8.23, 4.75, 22.46], [-8.23, -4.75, 24.23], [-10.28, 3.56, 27.22], [-8.23, 4.75, 28.73], [-8.28, -4.81, 30.44], [-8.6, 3.87, 33.17], [-6.41, -5.52, 35.85], [-2.05, 5.94, 7.37], [-8.22, -0.0, 8.86], [-8.22, -2.37, 10.69], [-2.06, 5.94, 12.54], [-2.06, 3.56, 14.31], [-8.23, -2.37, 17.3], [-2.06, 5.94, 18.81], [-2.06, 3.56, 20.61], [-8.23, -2.37, 22.46], [-2.06, 5.94, 24.23], [-2.06, 3.56, 27.22], [-8.23, -2.37, 28.73], [-2.05, 5.94, 30.39], [-6.09, -3.98, 32.3], [-8.65, -3.04, 33.76], [-2.05, -1.19, 7.37], [-10.28, 3.56, 8.86], [-2.05, 8.31, 10.69], [-2.06, -1.19, 12.54], [-4.11, 7.12, 14.31], [-2.06, 8.31, 17.3], [-2.06, -1.19, 18.81], [-4.11, 7.12, 20.61], [-2.06, 8.31, 22.46], [-2.06, -1.19, 24.23], [-4.11, 7.12, 27.22], [-2.06, 8.31, 28.73], [-2.08, -1.28, 30.66], [-7.99, 0.2, 32.1], [-2.32, 8.05, 35.23], [-4.12, 8.61, 48.63], [-1.6, 7.74, 48.63], [-3.62, 6.0, 48.63], [-6.2, 6.85, 47.55], [-3.12, -0.87, 46.52], [-3.11, 7.45, 46.08], [-4.15, 0.32, 44.38], [-1.57, -0.57, 44.38], [-3.63, -2.35, 44.38], [-3.12, 7.44, 42.73], [-6.12, 6.81, 42.19], [-3.11, -0.9, 41.75], [-2.16, 6.33, 40.07], [-4.77, 7.17, 39.83], [-2.76, 8.99, 40.0], [-3.22, -0.72, 38.48], [-3.08, 7.51, 37.72], [-6.17, 6.96, 37.0], [-3.09, 3.27, 48.63], [-0.58, 2.4, 48.63], [-2.59, 0.65, 48.63], [-5.17, 1.51, 47.55], [-4.14, 4.47, 46.52], [-2.08, 2.1, 46.08], [-5.17, 5.66, 44.38], [-2.6, 4.78, 44.38], [-4.66, 2.99, 44.38], [-2.09, 2.1, 42.73], [-5.23, 1.6, 42.18], [-4.16, 4.48, 41.81], [-0.88, 1.01, 39.91], [-3.51, 1.72, 40.1], [-1.58, 3.65, 40.1], [-4.08, 4.49, 38.63], [-2.05, 2.5, 37.77], [-5.47, 1.89, 36.74], [-8.24, 5.05, 48.63], [-5.72, 4.18, 48.63], [-7.73, 2.43, 48.63], [-2.08, 10.42, 47.55], [-7.23, -4.43, 46.52], [-7.23, 3.88, 46.08], [-8.26, -3.24, 44.38], [-5.69, -4.13, 44.38], [-7.74, -5.91, 44.38], [-7.23, 3.88, 42.73], [-2.14, 10.43, 42.2], [-7.23, -4.46, 41.68], [-6.1, 2.53, 39.75], [-8.68, 3.37, 40.14], [-6.68, 5.21, 40.03], [-7.48, -4.06, 38.35], [-7.45, 3.68, 37.77], [-2.11, 10.36, 37.28], [-7.21, -0.29, 48.63], [-4.69, -1.17, 48.63], [-6.7, -2.91, 48.63], [-1.06, 5.07, 47.55], [-8.26, 0.91, 46.52], [-6.2, -1.46, 46.08], [-9.29, 2.1, 44.38], [-6.72, 1.21, 44.38], [-8.77, -0.57, 44.38], [-6.2, -1.46, 42.73], [-1.09, 5.11, 42.24], [-8.25, 0.93, 41.75], [-5.31, -2.84, 40.1], [-7.77, -1.63, 40.09], [-5.54, -0.1, 40.13], [-8.28, 0.69, 38.44], [-5.9, -1.62, 37.86], [-1.64, 5.18, 36.28]], "relaxed_positions_A": [[-6.17, -1.19, 7.37], [-4.11, -0.0, 8.86], [-4.11, -2.37, 10.69], [-6.17, -1.19, 12.54], [-6.17, -3.56, 14.31], [-4.11, -2.37, 17.3], [-6.17, -1.19, 18.81], [-6.17, -3.56, 20.61], [-4.11, -2.37, 22.46], [-6.17, -1.19, 24.23], [-6.17, -3.56, 27.22], [-4.11, -2.37, 28.73], [-6.22, -1.08, 30.69], [-4.23, 7.29, 32.19], [-4.21, -2.49, 34.08], [-8.22, 2.37, 7.37], [-6.17, 3.56, 8.86], [-6.16, 1.19, 10.69], [-8.23, 2.37, 12.54], [-8.23, 0.0, 14.31], [-6.17, 1.19, 17.3], [-8.23, 2.37, 18.81], [-8.23, 0.0, 20.61], [-6.17, 1.19, 22.46], [-8.23, 2.37, 24.23], [-8.23, 0.0, 27.22], [-6.17, 1.19, 28.73], [-8.26, 2.4, 30.6], [-6.36, 2.16, 33.76], [-7.17, -0.61, 35.87], [-4.11, 2.37, 7.37], [-2.05, 3.56, 8.86], [-2.05, 1.19, 10.69], [-4.11, 2.37, 12.54], [-4.11, 0.0, 14.31], [-2.06, 1.19, 17.3], [-4.11, 2.37, 18.81], [-4.11, 0.0, 20.61], [-2.06, 1.19, 22.46], [-4.11, 2.37, 24.23], [-4.11, 0.0, 27.22], [-2.06, 1.19, 28.73], [-4.13, 2.36, 30.33], [-1.94, 1.78, 32.99], [-2.58, 0.87, 35.82], [-6.17, 5.94, 7.37], [-4.11, 7.12, 8.86], [-4.11, 4.75, 10.69], [-6.17, 5.94, 12.54], [-6.17, 3.56, 14.31], [-4.11, 4.75, 17.3], [-6.17, 5.94, 18.81], [-6.17, 3.56, 20.61], [-4.11, 4.75, 22.46], [-6.17, 5.94, 24.23], [-6.17, 3.56, 27.22], [-4.11, 4.75, 28.73], [-6.04, 5.94, 30.65], [-4.15, 3.61, 32.64], [-4.65, 4.59, 35.74], [-8.22, -4.75, 7.37], [-6.17, -3.56, 8.86], [-8.22, 4.75, 10.69], [-8.23, -4.75, 12.54], [-10.28, 3.56, 14.31], [-8.23, 4.75, 17.3], [-8.23, -4.75, 18.81], [-10.28, 3.56, 20.61], [-8.23, 4.75, 22.46], [-8.23, -4.75, 24.23], [-10.28, 3.56, 27.22], [-8.23, 4.75, 28.73], [-8.25, -4.81, 30.43], [-8.59, 3.87, 33.17], [-6.41, -5.48, 35.9], [-2.05, 5.94, 7.37], [-8.22, -0.0, 8.86], [-8.22, -2.37, 10.69], [-2.06, 5.94, 12.54], [-2.06, 3.56, 14.31], [-8.23, -2.37, 17.3], [-2.06, 5.94, 18.81], [-2.06, 3.56, 20.61], [-8.23, -2.37, 22.46], [-2.06, 5.94, 24.23], [-2.06, 3.56, 27.22], [-8.23, -2.37, 28.73], [-2.03, 5.96, 30.42], [-6.11, -3.97, 32.32], [-8.7, -3.1, 33.76], [-2.05, -1.19, 7.37], [-10.28, 3.56, 8.86], [-2.05, 8.31, 10.69], [-2.06, -1.19, 12.54], [-4.11, 7.12, 14.31], [-2.06, 8.31, 17.3], [-2.06, -1.19, 18.81], [-4.11, 7.12, 20.61], [-2.06, 8.31, 22.46], [-2.06, -1.19, 24.23], [-4.11, 7.12, 27.22], [-2.06, 8.31, 28.73], [-2.08, -1.28, 30.68], [-7.98, 0.21, 32.09], [-2.27, 8.08, 35.42], [-4.13, 8.62, 48.64], [-1.61, 7.75, 48.64], [-3.62, 6.01, 48.63], [-6.2, 6.87, 47.55], [-3.12, -0.86, 46.53], [-3.12, 7.46, 46.08], [-4.15, 0.33, 44.39], [-1.58, -0.56, 44.39], [-3.64, -2.34, 44.39], [-3.12, 7.46, 42.73], [-6.18, 6.83, 42.22], [-3.12, -0.9, 41.76], [-2.13, 6.36, 40.09], [-4.74, 7.12, 39.95], [-2.8, 9.0, 40.01], [-3.17, -0.73, 38.5], [-3.23, 7.5, 37.77], [-6.14, 6.97, 37.06], [-3.1, 3.28, 48.64], [-0.58, 2.41, 48.64], [-2.6, 0.66, 48.63], [-5.18, 1.52, 47.55], [-4.15, 4.48, 46.53], [-2.09, 2.11, 46.08], [-5.18, 5.68, 44.39], [-2.61, 4.79, 44.39], [-4.66, 3.0, 44.39], [-2.09, 2.11, 42.73], [-5.23, 1.6, 42.19], [-4.17, 4.47, 41.83], [-0.9, 1.05, 39.93], [-3.52, 1.76, 40.08], [-1.57, 3.69, 40.11], [-4.08, 4.46, 38.72], [-2.03, 2.52, 37.77], [-5.44, 1.76, 36.84], [-8.24, 5.06, 48.64], [-5.72, 4.19, 48.64], [-7.74, 2.45, 48.63], [-2.09, 10.43, 47.55], [-7.23, -4.42, 46.53], [-7.23, 3.89, 46.08], [-8.26, -3.23, 44.39], [-5.69, -4.12, 44.39], [-7.75, -5.9, 44.39], [-7.24, 3.89, 42.73], [-2.11, 10.45, 42.19], [-7.23, -4.46, 41.68], [-6.15, 2.48, 39.78], [-8.7, 3.37, 40.07], [-6.66, 5.16, 40.1], [-7.49, -3.99, 38.39], [-7.36, 3.71, 37.76], [-2.08, 10.44, 37.4], [-7.21, -0.28, 48.64], [-4.69, -1.16, 48.64], [-6.71, -2.9, 48.63], [-1.06, 5.08, 47.55], [-8.26, 0.92, 46.53], [-6.2, -1.45, 46.08], [-9.29, 2.11, 44.39], [-6.72, 1.22, 44.39], [-8.78, -0.56, 44.39], [-6.21, -1.45, 42.73], [-1.1, 5.11, 42.25], [-8.26, 0.94, 41.73], [-5.29, -2.86, 40.06], [-7.74, -1.61, 40.12], [-5.48, -0.12, 40.14], [-8.34, 0.69, 38.46], [-5.85, -1.55, 37.85], [-1.71, 5.08, 36.3]], "largest_force_eV_per_A": 0.029}, "notes_on_the_results": {"warnings": ["The slab of Sb₂TeSe₂ carries a field, by which its levels are put 0.41 eV lower at the interface than in its middle. The values are less sure for that.", "In the slab of Sb₂TeSe₂, the elements' potentials have shifted from the bulk's by amounts that differ by 0.32 eV, and their mean places its edges.", "Alone, the slab of Sb₂TeSe₂ has states deep in its gap, as a face that isn't fully reconstructed does. Its bare levels, the dipole and the work may therefore be far from a real surface's, and so may the line-up where the crystals hardly bond.", "Spin–orbit coupling may close or invert Sb₂TeSe₂'s gap, so its edges may be out by a few tenths of an eV.", "A negative barrier's size isn't reliable, since the edges were corrected after the charge had settled, and the k-mesh misses the band's extremum. It means that there is little or no barrier, and that the other is about the gap.", "The joined cell has rearranged, moving an atom of Sb in Sb₂TeSe₂ by 3.4 Å, and another search could end elsewhere.", "The crystals have begun to react or mix, and the values include that. These atoms have lost at least half of their shortest bonds to their own crystal, and are bonded to the other: 1 Sb of Sb₂TeSe₂ (from Se to Y) and 4 Te of Sb₂TeSe₂ (from Sb to Pt).", "The comparison with measurements had no search of the whole zone, and took every spin–orbit shift from r²SCAN, so it doesn't test how the edges of Sb₂TeSe₂ are found here."], "why_null": "Values of bare_ionisation_energy_eV, bare_electron_affinity_eV and other_endings that aren't known to be sound are left out."}, "run_times": ["structure search with the learned potential PET-MAD and D3 (177 atoms): 500 s on 16 vCPUs (AMD EPYC).", "r²SCAN+rVV10 potentials and edges of a bulk crystal in our DFT code (5 atoms): 6 s on 16 vCPUs (AMD EPYC).", "HSE06 band edges of a bulk crystal in our DFT code (5 atoms): 21 s on 16 vCPUs (Intel Xeon).", "r²SCAN+rVV10 relaxation of a slab in our DFT code, 7 runs (72 to 177 atoms): 105 to 1,928 s each on 16 vCPUs (Intel Xeon).", "r²SCAN+rVV10 single point of a slab in our DFT code, 3 runs (177 atoms): 345 to 783 s each on 60 vCPUs (AMD EPYC, Intel Xeon).", "r²SCAN+rVV10 single point of a slab in our DFT code, 4 runs (72 to 105 atoms): 115 to 453 s each on 16 vCPUs (Intel Xeon).", "HSE06 band edges of Sb₂TeSe₂, at listed points and over the zone, in our DFT code (5 atoms): 22 s on 16 vCPUs (Intel Xeon).", "HSE06 band edges of Sb₂TeSe₂ over the zone, without and with spin–orbit coupling, each started from r²SCAN, in our DFT code (5 atoms): 251 s on 16 vCPUs (Intel Xeon)."]}